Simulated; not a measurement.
{"property": "nucleation of a metal on a surface: a small cluster, flat against heaped", "metal": "Zn", "atoms": 4, "substrate": "TiN(111), with a full layer of NH in the places of the next N", "series": ["Zn clusters on TiN(111), with a full layer of NH in the places of the next N, by the number of atoms", "Clusters of 4 atoms on TiN(111), with a full layer of NH in the places of the next N, by the metal", "Clusters of 4 Zn atoms, by the substrate"], "slab": "The slab was cut from the bulk crystal, with 7 atomic layers, of which 4 are Ti. The lowest 3 are held at the bulk's places. A held layer of O covers its back. Its cell has 120 atoms. The full, ordered layer is an idealised ending.", "method": "Plane-wave PAW DFT, with a dipole correction, a 3×3 k-mesh and 0.15 eV of Gaussian smearing, from which the energies are extrapolated to none. r²SCAN+rVV10 (cutoff 570 eV) chose the structures. RPBE (510 eV) and PBEsol (510 eV) relaxed those again wherever they give a value, with no wider search. All are on r²SCAN+rVV10's lattice. In the DFT code each final energy had a search for lower electronic states with collinear spins, which doesn't try every magnetic order. There is no spin–orbit, zero-point or thermal term, and no vibrations were calculated. The free atom is in each method's lowest state, which needn't be the real atom's.", "search": "The learned potentials PET-MAD-S v1.6.0 and PET-OMat-S v1.0.0 (with D3) and a third one relaxed 450 random, grown and altered starts, and any that split or came within 4.3 Å of its periodic image was dropped. r²SCAN+rVV10 at 450 eV on a 2×2 k-mesh shifted off Γ began to relax 18 of their low structures, and went on with 9, of which 4 had the full settings. A potential also chose some of the relaxations' steps, but every structure here ends on DFT's own forces (at most 0.06 eV/Å, or 0.08 in the other relaxed methods).", "definitions": "A cluster is heaped if an atom sits on top of others, or stands over 1.2 Å above one and clearly further from the slab, so an upright one counts. Any other is called flat, and can be tilted, puckered or even three-dimensional. Either may be a saddle. One under which a bond of the slab has parted counts apart, as reacted. Reactions, alloying and defects weren't searched for. But for their difference, the energies are of the lower of flat and heaped, and a positive binding is a gain.", "known_errors": "This method missed our own marks against measurements. In r²SCAN+rVV10, dimers' binding on metals had a median error of 47% (0.09 eV; always guessing the measured median gives 34%), too strong in 6 of 14, with the right sign in 10 of 11 changes over 0.1 eV. Lone atoms' binding, nearly all on metals, had a median error of 26% (0.53 eV; always guessing the measured median gives 15%), too strong in 21 of 26, with the right sign in 48 of 62 changes over 0.1 eV. Whether the flat cluster of six is the lower gave the observed wetting in 50 of 59 pairs, and wrongly said 'wets' in 9 and 'does not wet' in 0, while guessing that metals alone are wetted gets 50. No nitride, silica or passivated face was among these. A search of twice the effort from another seed, on 25 random pairs of this sort, ended over 0.1 eV lower for 8 of 129 structures and as much higher for 1 (by at most 1.2 eV, or 11% of that one's binding against free atoms). It found 6 forms that the first hadn't, and missed 3. With a denser mesh (and a metal one layer thicker) or a wider sheet, the binding per atom of 12 clusters of four against free atoms moved by at most 0.09 eV (2%). Heaped less flat moved by at most 0.11 eV (10% of its mean size), but for one case whose new search missed the lowest heap, by 2.0 eV.", "doubts": ["Some of these results are doubtful; see the notes after them."], "energies_eV": {"heaped less flat, for the whole cluster (positive if flat is lower)": {"r²SCAN+rVV10": -0.71, "PBEsol": -0.77}, "binding per atom, against lone adatoms": {"r²SCAN+rVV10": 0.38, "RPBE": 0.12, "PBEsol": 0.42}, "binding of the last atom, against a lone adatom": {"r²SCAN+rVV10": 0.95, "RPBE": 0.36, "PBEsol": 1.03}, "energy per atom over the bulk metal": {"r²SCAN+rVV10": 1.09, "RPBE": 0.62, "PBEsol": 1.03}, "binding per atom, against free atoms": {"r²SCAN+rVV10": 0.59, "RPBE": 0.12, "PBEsol": 0.55}, "binding against two clusters, of 2 and 2 atoms": {"r²SCAN+rVV10": 1.29, "PBEsol": 1.36}}, "agreement_on_the_sign": {"heaped less flat, for the whole cluster (positive if flat is lower)": "all 2 methods agree", "binding per atom, against lone adatoms": "all 3 methods agree"}, "changes_of_form": ["In RPBE the flat cluster became heaped."], "structures_in_r²SCAN+rVV10": {"surface_cell_ang": [[10.35, 0.0], [-5.17, 8.96]], "flat": {"shape": "planar", "raised_atoms": 0, "distances_between_neighbours_ang": [2.6, 2.82, 2.83, 2.84, 2.84], "each_atom's_nearest_in_the_slab_ang": ["H 2.58, H 2.73, H 2.73", "H 2.50, H 2.58, H 2.72", "H 2.65, H 2.65, H 2.68", "H 2.50, H 2.58, H 2.71"], "heights_over_the_clean_slab's_highest_atom_but_H_ang": [3.08, 2.91, 3.01, 2.9], "largest_move_of_a_slab_atom_but_H_ang": 0.01, "bader_charge_e": 0.06, "atoms'_Hirshfeld_moments_muB": [0.0, 0.0, 0.0, 0.0], "moment_of_the_cell_muB": 0.0, "work_function_eV": 3.35, "binding_within_the_cluster_lifted_off_and_frozen_eV": 0.67, "binding_of_that_frozen_cluster_to_the_slab_eV": 0.99, "distance_to_its_periodic_image_ang": 5.3, "atoms_from_its_middle_ang": ["Zn 1.26 -2.18 0.10", "Zn -1.13 -0.65 -0.06", "Zn -1.26 2.17 0.03", "Zn 1.12 0.65 -0.07"], "nearest_slab_atoms_ang": ["H 0.48 -0.84 -1.97", "H 0.48 2.29 -1.96", "H -2.22 0.73 -1.96", "H -2.16 3.73 -1.96", "H 3.07 0.71 -1.96", "H -2.15 -2.30 -1.96", "H 3.04 -2.30 -1.96", "H 0.47 -3.78 -1.96", "N 0.45 -0.79 -2.98", "N 0.45 2.21 -2.98", "N -2.14 0.71 -2.98"]}, "heaped": {"shape": "three-dimensional", "raised_atoms": 3, "distances_between_neighbours_ang": [2.53, 2.53, 2.53, 2.67, 2.67, 2.67], "each_atom's_nearest_in_the_slab_ang": ["N 2.17, N 2.17, N 2.17, H 2.29, H 2.29, H 2.29", "H 3.24", "H 3.25", "H 3.27"], "heights_over_the_clean_slab's_highest_atom_but_H_ang": [1.39, 3.62, 3.62, 3.64], "largest_move_of_a_slab_atom_but_H_ang": 0.05, "bader_charge_e": 0.25, "atoms'_Hirshfeld_moments_muB": [0.0, 0.0, 0.0, 0.0], "moment_of_the_cell_muB": 0.0, "work_function_eV": 4.47, "binding_within_the_cluster_lifted_off_and_frozen_eV": 1.41, "binding_of_that_frozen_cluster_to_the_slab_eV": 0.95, "distance_to_its_periodic_image_ang": 8.2, "atoms_from_its_middle_ang": ["Zn 0.00 0.01 -1.68", "Zn -0.73 -1.27 0.55", "Zn 1.46 -0.01 0.56", "Zn -0.73 1.26 0.57"], "nearest_slab_atoms_ang": ["N 0.85 1.49 -3.02", "N 0.85 -1.47 -3.02", "N -1.71 0.01 -3.02", "H 1.12 -1.93 -2.15", "H 1.11 1.95 -2.15", "H -2.24 0.01 -2.15", "Ti 1.74 0.01 -4.14", "Ti -0.88 -1.50 -4.14", "Ti -0.88 1.52 -4.14", "H -1.71 -2.94 -2.05", "H 3.41 0.01 -2.05", "H -1.71 2.96 -2.05"]}}, "lone_adatom": {"binding_against_the_free_atom_eV": {"r²SCAN+rVV10": 0.21, "RPBE": 0.0, "PBEsol": 0.13}, "in_r²SCAN+rVV10": {"each_atom's_nearest_in_the_slab_ang": ["H 2.61, H 2.62, H 2.62"], "heights_over_the_clean_slab's_highest_atom_but_H_ang": [2.94], "largest_move_of_a_slab_atom_but_H_ang": 0.01, "bader_charge_e": 0.02, "atoms'_Hirshfeld_moments_muB": [0.0], "moment_of_the_cell_muB": 0.0, "work_function_eV": 2.84}}, "free_atom's_unpaired_electrons": {"r²SCAN+rVV10": 0.0, "RPBE": 0.0, "PBEsol": 0.0}, "bulk_metal_cohesive_energy_eV": {"r²SCAN+rVV10": 1.69, "RPBE": 0.74, "PBEsol": 1.58}, "clean_slab_in_r²SCAN+rVV10": {"work_function_eV": 2.51}, "other_runs": "Those of the lone adatom, the clean slab and the other references are in this pair's record of two atoms, and each smaller cluster's in its own.", "notes_on_the_results": {"doubts": ["The lowest clusters of 2 and 3 lie at another depth than this size's, by over 1.5 Å. So a binding that counts from such a one includes a change of place, and can be large and of either sign.", "The lone adatom is only metastable. A separate search found one that stretches or opens a bond of the surface, and is more strongly bound by 0.87 eV in r²SCAN+rVV10 (81% of its binding)."]}, "run_times": ["relaxations with a learned potential, and not DFT, 5 runs (124 atoms): 1 to 12 s each on one shared H100.", "search for a cluster's structures on the learned potential PET-MAD-S v1.6.0 (124 atoms): 296 s on 8 vCPUs (Intel Xeon).", "search for a cluster's structures on the learned potential PET-OMat-S v1.0.0 (124 atoms): 387 s on 8 vCPUs (Intel Xeon).", "r²SCAN+rVV10 points of a first look at a cluster, in the DFT code, 5 runs (124 atoms): 10 to 11 s each on one H100.", "r²SCAN+rVV10 points of a first look at a cluster (first steps chosen on PET-OMat-S v1.0.0, corrected to them), in the DFT code, 6 runs (124 atoms): 17 to 24 s each on one H100.", "r²SCAN+rVV10 points of a first look at a cluster (first steps chosen on PET-MAD-S v1.6.0, corrected to them), in the DFT code, 7 runs (124 atoms): 18 to 24 s each on one H100.", "r²SCAN+rVV10 points that relax a cluster (first steps chosen on PET-MAD-S v1.6.0, corrected to them), in the DFT code, 2 runs (124 atoms): 24 to 27 s each on one H100.", "r²SCAN+rVV10 points that relax a cluster (first steps chosen on PET-OMat-S v1.0.0, corrected to them), in the DFT code, 2 runs (124 atoms): 16 to 23 s each on one H100.", "r²SCAN+rVV10 points that relax a cluster, in the DFT code, 4 runs (124 atoms): 12 to 20 s each on one H100.", "r²SCAN+rVV10 points that relax a cluster, with the search for lower states (first steps chosen on PET-MAD-S v1.6.0, corrected to them), in the DFT code (124 atoms): 61 s on one H100.", "r²SCAN+rVV10 points that relax a cluster, with the search for lower states, in the DFT code, 2 runs (124 atoms): 47 to 81 s each on one H100.", "r²SCAN+rVV10 points that relax a cluster, with the search for lower states (first steps chosen on PET-OMat-S v1.0.0, corrected to them), in the DFT code (124 atoms): 92 s on one H100.", "RPBE points that relax a cluster, with the search for lower states (first steps chosen on PET-MAD-S v1.6.0, corrected to them), in the DFT code (124 atoms): 74 s on one H100.", "PBEsol points that relax a cluster, with the search for lower states (first steps chosen on PET-MAD-S v1.6.0, corrected to them), in the DFT code (124 atoms): 33 s on one H100.", "r²SCAN+rVV10 single points of a cluster lifted off its slab, with the search for lower states, in the DFT code, 2 runs (4 atoms): 10 to 18 s each on one H100.", "RPBE points that relax a cluster, with the search for lower states (first steps chosen on PET-OMat-S v1.0.0, corrected to them), in the DFT code (124 atoms): 73 s on one H100.", "PBEsol points that relax a cluster, with the search for lower states (first steps chosen on PET-OMat-S v1.0.0, corrected to them), in the DFT code (124 atoms): 33 s on one H100."]}